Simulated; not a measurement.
{"formula": "Rb6(PF6)F6", "space_group": "R-3", "property": "magnetocrystalline anisotropy and orbital moments", "method": {"name": "r²SCAN with spin–orbit coupling, by second variation with a local stand-in for r²SCAN's exchange–correlation kernel in the spins' response", "program": "dft", "known_error": "Our tests hardly cover such a crystal, and so don't give its error."}, "notes": ["These values belong to the calculated collinear order, which may well not be the real one, and another order would have others.", "Orbital moments are means over a site's atoms, within atomic spheres, in second variation, and positive where parallel to the atom's spin.", "The finest k-mesh has 800 points, with 241 empty bands and a smearing of 0.1 eV.", "The anisotropy is for 0 K, and includes the dipolar energy. We haven't tested the orbital moments against measurements.", "An element's sites are numbered as they come in the structure.", "The remaining notes are on the crystal's structure and ground state.", "By the formula's charges, its anions' p bands have holes, which r²SCAN tends to spread too far. A real crystal would probably trap those, on single anions or between two, and so have a wider gap.", "r²SCAN can choose the wrong magnetic order, or give one to a crystal that really has none."], "caution": "Some of these results are doubtful; see the notes after them.", "structure": {"cell": {"a": 12.096, "c": 10.637}, "sites": [["Rb", "18f", 0.0249, 0.2287, 0.6528], ["P", "3a", 0, 0, 0], ["F", "18f", 0.0192, 0.2263, 0.3953], ["F", "18f", 0.0179, 0.1173, 0.9122]], "relaxed_in": "r²SCAN", "starting_structure": "a guess, made by putting other elements into a known structure and scaling its cell"}, "values": {"anisotropy_constant_MJ_per_m3": 0.029, "anisotropy_energy_meV_per_magnetic_atom": 0.013, "easy_axis": "c", "direction_is_clear_of_the_known_error": false, "orbital_moments_μB": {"spins along c": {"F1": 0.006}, "spins along a": {"F1": 0.004}}}, "ground_state": {"method": "r²SCAN", "program": "dft", "energy_above_hull_meV_per_atom": 77, "magnetic_order": "ferromagnetic", "kind_of_order_is_decided_in_this_method": false}, "notes_on_the_results": {"notes": ["These values may be far off, even in sign, since it is an insulator in which F's moment isn't that of a d shell.", "Spin–orbit coupling is added to the collinear state by second variation. In r²SCAN the spin moments within atomic spheres are F1 0.16 μB.", "The easy axis comes out as c. Spins at right angles to it, along a, cost 0.0135 meV per magnetic atom more, so K = 0.0289 MJ/m³, to within about 0.0124 from the k-points and their smearing. K is less than semilocal functionals usually miss by in an insulator, so which direction is easier isn't settled.", "In meV per magnetic atom, the energy along a less that along c is made of +0.0135 from spin–orbit coupling in second variation and +0.0000 from the dipolar fields of every atom's moment, an anion's too (without a sample's shape). Half the change in each element's spin–orbit energy is Rb +0.0040, P +0.0000, F +0.0092. That splits what two elements cause together equally between them, and would add up to the first part if second order were exact.", "The remaining notes are on the crystal's structure and ground state.", "The magnetic order is undecided, since the lowest states are too close to rank with confidence."]}, "run_times": {"this_property": ["r²SCAN single point with force-theorem magnetic anisotropy, 2 runs (19 atoms, 100 k-points, spin-polarised): 58 s and 5.8 min (800-point k-mesh for the non-self-consistent bands) on 16 vCPUs (Intel Xeon).", "pymatgen, Ewald sums of magnetic dipoles: 1 s on 4 vCPUs (AMD EPYC).", "Together these used 1.8 vCPU-hours."]}}